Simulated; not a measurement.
{"series": "Adsorption of the compounds MH3 on fluorinated α-Al₂O₃(0001), with 15.3 bridging F per nm²", "what_changes": "the central atom M", "about": "These values are gathered from the members' own records, and the series may have further members that aren't given here. A pair of members is compared in the methods that have both. The methods disagree on it if two put it in opposite orders, each by more than any stated margin, and it's otherwise too close to tell if one is within that margin. Signs are counted likewise. A percentage is null where the mean size is within the margin. Agreement between methods doesn't show that they're right.", "quantities": [{"quantity": "adsorption energy, in eV", "methods_and_checks": ["Plane-wave PAW DFT, with one adsorbate in a periodic slab's cell. A learned potential proposed the poses, r²SCAN+rVV10 relaxed the best, and the other functionals took its lowest structure, which they relaxed again on metals and left as it was elsewhere, so another form may be lower in them. Each value is for the lowest structure found in which the adsorbate stays whole, counted from the clean slab and the free adsorbate, and is negative for binding. A member that reacted in every start, or in effect in its lowest structure, is missing. Reactions weren't searched for and no barrier was calculated, so a member with no remark on a lower product may be only metastable too. Members can also differ in their cell, as each one's coverage shows, and unlike surfaces in their slab's thickness and in how fully they're ended."], "members": [{"member": "BH3", "note": "0.7 per nm²; no bond to the surface; counted from the monomer, though its vapour can be largely dimers; its class is unchecked against measurements", "r²SCAN+rVV10": -0.21, "rev-vdW-DF2": -0.18, "RPBE-D3": -0.15, "HSE06-D3": -0.21, "ωB97M-V": -0.2}, {"member": "PH3", "note": "0.7 per nm²; no bond to the surface; its class is unchecked against measurements", "r²SCAN+rVV10": -0.15, "rev-vdW-DF2": -0.14, "RPBE-D3": -0.16, "HSE06-D3": -0.21, "ωB97M-V": -0.16}, {"member": "AsH3", "note": "0.7 per nm²; no bond to the surface; its class is unchecked against measurements", "r²SCAN+rVV10": -0.16, "rev-vdW-DF2": -0.14, "RPBE-D3": -0.19, "HSE06-D3": -0.24, "ωB97M-V": -0.17}], "agreement": {"margin": 0.05, "all methods": {"on_each_member's_sign": {"agree": 3, "disagree": 0}, "on_each_pair's_order": {"agree": 0, "disagree": 0, "too_close_to_tell": 3}}, "rev-vdW-DF2 against r²SCAN+rVV10": {"on_each_member's_sign": {"agree": 3, "disagree": 0}, "on_each_pair's_order": {"agree": 0, "disagree": 0, "too_close_to_tell": 3}, "mean_difference": 0.02, "mean_absolute_difference_as_percent_of_the_mean_size": 11.5, "mean_absolute_difference_in_changes_between_members_as_percent_of_their_mean_size": null}, "RPBE-D3 against r²SCAN+rVV10": {"on_each_member's_sign": {"agree": 3, "disagree": 0}, "on_each_pair's_order": {"agree": 0, "disagree": 0, "too_close_to_tell": 3}, "mean_difference": 0.00667, "mean_absolute_difference_as_percent_of_the_mean_size": 19.2, "mean_absolute_difference_in_changes_between_members_as_percent_of_their_mean_size": null}, "HSE06-D3 against r²SCAN+rVV10": {"on_each_member's_sign": {"agree": 3, "disagree": 0}, "on_each_pair's_order": {"agree": 0, "disagree": 0, "too_close_to_tell": 3}, "mean_difference": -0.0467, "mean_absolute_difference_as_percent_of_the_mean_size": 26.9, "mean_absolute_difference_in_changes_between_members_as_percent_of_their_mean_size": null}, "ωB97M-V against r²SCAN+rVV10": {"on_each_member's_sign": {"agree": 3, "disagree": 0}, "on_each_pair's_order": {"agree": 0, "disagree": 0, "too_close_to_tell": 3}, "mean_difference": -0.00333, "mean_absolute_difference_as_percent_of_the_mean_size": 5.8, "mean_absolute_difference_in_changes_between_members_as_percent_of_their_mean_size": null}}}]}